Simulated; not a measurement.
{"material": "Ia-3 Ho₂O₃(110) on Ia-3 Gd₂O₃(110)", "family": "junctions of semiconductors and insulators", "design": {"substrate": "Gd2O3", "film": "Ho2O3", "fit": 1}, "method": "One abrupt interface between two stoichiometric slabs in vacuum, at 0 K, with the film strained to the substrate. Indices are on the axes of each space group's standard setting. Each crystal was relaxed beforehand in r²SCAN+rVV10 in VASP. The learned potential PET-MAD ranked its faces and endings, and with D3 chose the arrangement, and but for magnetic metals and some other magnets set the film's thinning and inner displacements and each slab's far face, which DFT holds as they are. r²SCAN+rVV10 in our DFT code (PAW, 480 eV, dipole correction) relaxed up to 6 Å on each side of the interface, and the same atoms of each slab alone, for up to three pairs of endings. The values are those of the pair with the highest work of separation less the cost of its two cuts, which is the potential's less what the bare slabs gain in DFT. Band edges are those of the unstrained bulk crystals in HSE06, plus any spin–orbit shift from r²SCAN in VASP, lined up by the atoms' potentials in each slab's middle, and followed to the interface along any field there.", "check_against_measurements": {"summary": "The valence offsets were compared with published measurements on 103 pairs, whatever face was measured, and the conduction offsets on 40, many of them derived from measured gaps. They were 0.91 and 0.93 eV off (root mean square). Half of the valence offsets were within 0.38 eV, but 19 missed by over 1 eV, and the worst by 3.9 eV. Sorted afterwards, those with a face that is said to be made neutral by a partly filled plane, or with a warning of a field, did no better than predicting no change, and those with a gap of over 6 eV were about 1.2 eV off. The work and the dipole are unchecked. About a fifth of the library was added after this comparison: most of its magnets, ordered alloys and semimetals, every crystal of over 24 atoms, and those with Pr, Nd or a noble gas.", "properties": {"valence offset": {"bar": "missed, with a mean error in a change of 0.92 eV, against a bar of 0.35 and 1.76 for predicting no change", "least_change_taken_as_resolved": "0.95 eV"}, "conduction offset": {"bar": "missed, with a mean error in a change of 0.70 eV, against a bar of 0.35 and 1.42 for predicting no change", "least_change_taken_as_resolved": "0.95 eV"}}}, "known_limit": "Where our DFT code holds a lanthanide's 4f shell in the core, it uses pslibrary's PAW files with an added f projector. That projector was set by agreement with VASP, so a repeat in VASP isn't wholly independent.", "warnings": ["The 4f electrons of Gd and Ho are held in the core, as for a trivalent atom, by pslibrary's PAW files with an added f projector that was set by agreement with VASP.", "Only those faces of Gd₂O₃ that have small cells were tried, so it may have one of lower energy.", "Only those faces of Ho₂O₃ that have small cells were tried, so it may have one of lower energy.", "Nothing tests how far the two crystals would react in time, or whether this interface could be grown. Other faces, endings or oxygen contents can give very different values."], "substrate": {"formula": "Gd2O3", "space_group": "Ia-3", "lattice_lengths_A": [10.717, 10.717, 10.717], "face": "(110)", "cells_in_the_ending": 1, "outer_planes_before_relaxing": "Gd₃O₃, GdO₃ at 0.4 Å, GdO₃ at 1.9 Å, Gd₃O₂ at 2.2 Å", "on_the_relaxed_bare_face": "each element's outermost atom lies at a depth of 0.0 Å for O and 0.0 Å for Gd", "hse06_gap_eV": 5.39, "r2scan_rvv10_gap_without_spin_orbit_coupling_eV": 4.34, "spin_orbit_coupling_included": true, "bare_ionisation_energy_eV": 5.69, "bare_electron_affinity_eV": 0.29}, "film": {"formula": "Ho2O3", "space_group": "Ia-3", "lattice_lengths_A": [10.5, 10.5, 10.5], "face": "(110)", "cells_in_the_ending": 1, "outer_planes_before_relaxing": "HoO₃, Ho₃O₂ at 0.4 Å, O at 0.6 Å, Ho₃O₃ at 2.1 Å", "on_the_relaxed_bare_face": "each element's outermost atom lies at a depth of 0.0 Å for O and 0.2 Å for Ho", "note": "The lattice lengths are the unstrained crystal's, and the bare levels the strained film's.", "hse06_gap_eV": 5.54, "r2scan_rvv10_gap_without_spin_orbit_coupling_eV": 4.48, "spin_orbit_coupling_included": true, "bare_ionisation_energy_eV": 6.14, "bare_electron_affinity_eV": 0.6}, "fit": "1 cell of Ho₂O₃(110) on 1 of Gd₂O₃(110), with [1-1-1] along [1-1-1], in 81.2 Å² and 200 atoms; the film is strained by +2.1% and +2.1% in the plane and −1.7% along its normal", "values": {"valence_offset_eV": -0.07, "conduction_offset_eV": 0.07, "work_of_separation_J_per_m2": 3.07, "shortest_distance_across_A": 2.23, "interface_dipole_eV": 0.38, "alignment": "between types I and II, as the two valence edges are nearly level"}, "standard_errors": {"work_of_separation_J_per_m2": 0.01, "valence_offset_eV": 0.02, "conduction_offset_eV": 0.02, "interface_dipole_eV": 0.18}, "definitions": {"valence_offset_eV": "The film's valence edge less the substrate's.", "conduction_offset_eV": "The film's conduction edge less the substrate's.", "work_of_separation_J_per_m2": "The energy to part the interface into two relaxed slabs, with the film still strained.", "shortest_distance_across_A": "The shortest distance between an atom of the substrate and one of the film.", "interface_dipole_eV": "How far joining raises the film's levels against the substrate's, from where a common vacuum level puts them.", "standard_errors": "Rough allowances for tied endings, a field in a slab, charge in r²SCAN's bands or a semimetal's gap on the k-mesh. They aren't statistical, and leave out the method's own error."}, "search": ["the learned potential PET-MAD, with D3's dispersion, relaxed 128 placings of 4 pairs of endings, and has a work of separation of 3.05 J/m² for this one", "Gd₂O₃ ends, before relaxing and in one cell of its face, in Gd₃O₃, GdO₃ at 0.4 Å, GdO₃ at 1.9 Å, Gd₃O₂ at 2.2 Å", "Ho₂O₃ ends, before relaxing and in one cell of its face, in HoO₃, Ho₃O₂ at 0.4 Å, O at 0.6 Å, Ho₃O₃ at 2.1 Å", "the potential has no spin, and was given Y in place of Gd and Y in place of Ho"], "other_endings": ["in the same DFT with Gd₂O₃ ending in GdO₃, Gd₃O₂ at 0.4 Å, O at 0.6 Å, Gd₃O₃ at 2.1 Å and Ho₂O₃ ending in Ho₃O₃, HoO₃ at 0.4 Å, HoO₃ at 1.9 Å, Ho₃O₂ at 2.2 Å, which ranks 0.02 J/m² behind: valence offset −0.03 eV, conduction offset +0.12 eV, dipole +0.03 eV and work of separation 3.05 J/m², with a bare ionisation energy of 5.90 eV for Gd₂O₃, a bare ionisation energy of 5.95 eV for Ho₂O₃ and Ho–O nearest across (its joined cell's furthest atom, of O, moved 0.04 Å)", "in the same DFT with Gd₂O₃ ending in GdO₃, Gd₃O₂ at 0.4 Å, O at 0.6 Å, Gd₃O₃ at 2.1 Å, which ranks 0.26 J/m² behind: valence offset −0.12 eV, conduction offset +0.03 eV, dipole +0.13 eV and work of separation 2.81 J/m², with a bare ionisation energy of 5.90 eV for Gd₂O₃ and Ho–O nearest across (its joined cell's furthest atom, of O, moved 0.30 Å)", "another pair of endings ties with the first, in this ranking or in the potential's alone, so its values could have come first"], "bonding": "shortest distance across 2.23 Å (Ho–O, the film's atom first); contacts within 1.17 times their covalent radii and 0.7 Å of both atoms' shortest: Ho–O 7.4 per nm² at 2.23–2.32 Å, O–Gd 7.4 per nm² at 2.27–2.36 Å", "structure": {"cell_A": [[9.281, 0.0, 0.0], [-3.094, 8.75, 0.0], [0.0, 0.0, 50.4]], "symbols": "O Gd O O Gd Gd O O Gd O Gd O O O Gd Gd O O O Gd O Gd O O Gd Gd O O Gd O Gd O O O Gd Gd O O O Gd O Gd O O Gd Gd O O Gd O Gd O O O Gd Gd O O O Gd O Gd O O Gd Gd O O Gd O Gd O O O Gd Gd O O O Gd O Gd O O Gd Gd O O Gd O Gd O O O Gd Gd O O O Gd Ho O O O Ho Ho O O O Ho O Ho O O Ho Ho O O Ho O Ho O O O Ho Ho O O O Ho O Ho O O Ho Ho O O Ho O Ho O O O Ho Ho O O O Ho O Ho O O Ho Ho O O Ho O Ho O O O Ho Ho O O O Ho O Ho O O Ho Ho O O Ho O Ho O O O Ho Ho O O O Ho O Ho O O Ho Ho O O Ho O", "substrate_atoms": 100, "positions_from_the_learned_potential_A": [[0.88, 4.3, 7.39], [4.34, 0.21, 7.59], [3.85, 2.33, 7.46], [6.72, 5.98, 7.63], [1.56, 2.26, 7.77], [4.66, 6.6, 7.78], [2.48, 7.08, 7.67], [-0.64, 2.02, 7.97], [-1.24, 4.23, 7.93], [2.29, 0.02, 7.99], [1.75, 5.41, 9.09], [5.31, 7.93, 9.3], [5.32, 0.85, 9.38], [4.09, 5.29, 9.36], [4.47, 3.04, 9.47], [-1.75, 7.35, 9.38], [6.68, 3.42, 9.6], [2.13, 3.16, 9.67], [-0.47, 5.47, 9.61], [7.56, 1.28, 9.7], [-0.74, 8.64, 11.01], [4.43, 6.73, 11.14], [2.1, 6.54, 11.09], [-0.47, 2.34, 11.27], [-1.54, 4.38, 11.35], [4.63, 0.0, 11.36], [6.66, 6.42, 11.41], [4.1, 2.22, 11.59], [1.75, 2.04, 11.58], [6.93, 0.08, 11.67], [-1.35, 7.52, 12.95], [6.68, 3.27, 13.02], [4.1, 5.64, 13.04], [-0.49, 5.32, 13.12], [1.74, 5.74, 13.19], [7.93, 1.37, 13.19], [2.08, 3.5, 13.26], [0.86, 7.94, 13.34], [0.86, 0.82, 13.36], [4.45, 3.42, 13.43], [3.95, 8.74, 14.76], [7.54, 4.51, 14.85], [-2.35, 6.8, 14.86], [3.83, 1.87, 14.99], [4.64, 6.56, 15.08], [1.55, 2.19, 15.08], [-0.74, 2.5, 15.18], [2.35, 6.32, 15.31], [1.74, 8.61, 15.32], [5.33, 4.38, 15.4], [7.93, 0.96, 16.74], [2.24, 3.55, 16.81], [-0.86, 5.19, 16.82], [1.01, 0.88, 16.91], [-1.74, 7.38, 16.98], [4.45, 3.01, 16.98], [0.49, 7.81, 17.05], [5.18, 7.49, 17.13], [5.7, 1.11, 17.14], [1.35, 5.61, 17.22], [5.45, 4.3, 18.55], [1.35, 2.32, 18.63], [8.27, 2.14, 18.65], [2.6, 6.7, 18.78], [4.64, 0.0, 18.87], [-1.55, 4.38, 18.87], [3.58, 2.05, 18.97], [-2.08, 6.61, 19.1], [4.83, 6.43, 19.11], [0.74, 4.45, 19.19], [4.85, 3.14, 20.49], [0.48, 7.65, 20.56], [0.99, 1.26, 20.57], [5.71, 0.95, 20.65], [7.93, 1.37, 20.73], [1.75, 5.76, 20.72], [5.18, 7.89, 20.8], [7.05, 3.55, 20.88], [3.96, 5.2, 20.89], [-1.75, 7.81, 20.96], [0.88, 4.37, 22.26], [4.43, 0.14, 22.35], [3.81, 2.41, 22.34], [6.92, 6.24, 22.49], [1.55, 2.19, 22.58], [4.64, 6.56, 22.58], [2.36, 6.89, 22.67], [8.56, 1.98, 22.82], [-1.33, 4.24, 22.81], [2.22, 0.01, 22.9], [1.75, 5.33, 24.2], [5.32, 7.94, 24.27], [5.33, 0.84, 24.28], [4.1, 5.25, 24.37], [4.45, 3.01, 24.44], [-1.75, 7.37, 24.43], [6.67, 3.43, 24.5], [2.1, 3.11, 24.59], [-0.47, 5.48, 24.6], [7.53, 1.24, 24.67], [4.42, 3.58, 42.92], [0.69, 0.64, 42.96], [0.96, 7.89, 43.01], [2.22, 3.56, 42.89], [1.74, 5.78, 42.74], [7.97, 1.42, 42.73], [-0.38, 5.45, 42.59], [4.09, 5.63, 42.66], [6.61, 3.16, 42.77], [-1.2, 7.56, 42.58], [6.95, 0.11, 41.4], [1.74, 2.05, 41.38], [4.11, 2.24, 41.26], [6.68, 6.45, 41.11], [7.7, 4.43, 41.14], [4.67, 0.02, 41.08], [-0.5, 2.36, 40.97], [2.13, 6.58, 40.74], [4.48, 6.74, 40.8], [-0.67, 8.64, 40.74], [7.52, 1.27, 39.38], [-0.48, 5.47, 39.34], [2.09, 3.09, 39.37], [6.66, 3.43, 39.24], [4.44, 3.01, 39.16], [-1.74, 7.36, 39.18], [4.11, 5.24, 39.11], [5.35, 0.84, 39.02], [5.33, 7.97, 39.0], [1.74, 5.31, 38.96], [2.21, 0.02, 37.65], [-1.33, 4.24, 37.56], [8.57, 1.98, 37.56], [2.36, 6.89, 37.43], [1.54, 2.19, 37.33], [4.63, 6.56, 37.33], [6.91, 6.23, 37.23], [3.8, 2.4, 37.1], [4.42, 0.13, 37.1], [0.88, 4.36, 37.01], [-1.75, 7.8, 35.73], [3.95, 5.18, 35.67], [7.04, 3.53, 35.67], [5.17, 7.89, 35.56], [7.92, 1.37, 35.5], [1.75, 5.76, 35.5], [5.71, 0.95, 35.44], [0.98, 1.25, 35.34], [0.46, 7.64, 35.34], [4.84, 3.14, 35.28], [0.72, 4.47, 33.99], [4.83, 6.4, 33.91], [-2.1, 6.57, 33.91], [3.57, 2.04, 33.78], [4.64, 0.0, 33.68], [7.73, 4.38, 33.68], [2.61, 6.71, 33.58], [8.28, 2.18, 33.45], [1.35, 2.35, 33.45], [5.46, 4.28, 33.36], [1.34, 5.62, 32.08], [5.72, 1.11, 32.02], [5.2, 7.5, 32.02], [0.47, 7.81, 31.91], [-1.74, 7.39, 31.85], [4.43, 2.99, 31.85], [1.01, 0.86, 31.79], [-0.85, 5.22, 31.69], [2.23, 3.58, 31.68], [7.93, 0.95, 31.63], [5.3, 4.39, 30.31], [1.76, 8.62, 30.22], [2.37, 6.35, 30.22], [-0.73, 2.51, 30.09], [4.64, 6.56, 30.0], [1.54, 2.19, 30.0], [3.82, 1.86, 29.91], [-2.38, 6.78, 29.76], [7.52, 4.51, 29.77], [3.97, 8.74, 29.68], [4.43, 3.43, 28.37], [0.87, 0.81, 28.31], [0.86, 7.92, 28.3], [2.08, 3.51, 28.21], [1.74, 5.74, 28.14], [7.94, 1.39, 28.15], [-0.48, 5.33, 28.08], [4.08, 5.64, 27.99], [6.66, 3.28, 27.98], [-1.34, 7.51, 27.91], [6.92, 0.1, 26.61], [1.75, 2.03, 26.52], [4.09, 2.21, 26.52], [6.67, 6.42, 26.38], [-1.55, 4.38, 26.29], [4.64, 0.0, 26.29], [-0.48, 2.33, 26.2], [2.1, 6.55, 26.06], [4.44, 6.72, 26.06], [-0.73, 8.66, 25.97]], "relaxed_positions_A": [[0.88, 4.3, 7.39], [4.34, 0.21, 7.59], [3.85, 2.33, 7.46], [6.72, 5.98, 7.63], [1.56, 2.26, 7.77], [4.66, 6.6, 7.78], [2.48, 7.08, 7.67], [-0.64, 2.02, 7.97], [-1.24, 4.23, 7.93], [2.29, 0.02, 7.99], [1.75, 5.41, 9.09], [5.31, 7.93, 9.3], [5.32, 0.85, 9.38], [4.09, 5.29, 9.36], [4.47, 3.04, 9.47], [-1.75, 7.35, 9.38], [6.68, 3.42, 9.6], [2.13, 3.16, 9.67], [-0.47, 5.47, 9.61], [7.56, 1.28, 9.7], [-0.74, 8.64, 11.01], [4.43, 6.73, 11.14], [2.1, 6.54, 11.09], [-0.47, 2.34, 11.27], [-1.54, 4.38, 11.35], [4.63, 0.0, 11.36], [6.66, 6.42, 11.41], [4.1, 2.22, 11.59], [1.75, 2.04, 11.58], [6.93, 0.08, 11.67], [-1.35, 7.52, 12.95], [6.68, 3.27, 13.02], [4.1, 5.64, 13.04], [-0.49, 5.32, 13.12], [1.74, 5.74, 13.19], [7.93, 1.37, 13.19], [2.08, 3.5, 13.26], [0.86, 7.94, 13.34], [0.86, 0.82, 13.36], [4.45, 3.42, 13.43], [3.95, 8.74, 14.76], [7.54, 4.51, 14.85], [-2.35, 6.8, 14.86], [3.83, 1.87, 14.99], [4.64, 6.56, 15.08], [1.55, 2.19, 15.08], [-0.74, 2.5, 15.18], [2.35, 6.32, 15.31], [1.74, 8.61, 15.32], [5.33, 4.38, 15.4], [7.93, 0.96, 16.74], [2.24, 3.55, 16.81], [-0.86, 5.19, 16.82], [1.01, 0.88, 16.91], [-1.74, 7.38, 16.98], [4.45, 3.01, 16.98], [0.49, 7.81, 17.05], [5.18, 7.49, 17.13], [5.7, 1.11, 17.14], [1.35, 5.61, 17.22], [5.45, 4.3, 18.55], [1.35, 2.32, 18.63], [8.27, 2.14, 18.65], [2.6, 6.7, 18.78], [4.64, 0.0, 18.87], [-1.55, 4.38, 18.87], [3.58, 2.05, 18.97], [-2.08, 6.61, 19.1], [4.83, 6.43, 19.11], [0.74, 4.45, 19.19], [4.84, 3.14, 20.53], [0.49, 7.65, 20.6], [1.01, 1.27, 20.61], [5.7, 0.94, 20.69], [7.93, 1.37, 20.76], [1.74, 5.75, 20.76], [5.18, 7.88, 20.84], [7.05, 3.56, 20.92], [3.95, 5.19, 20.93], [-1.74, 7.8, 21.0], [0.86, 4.37, 22.34], [4.44, 0.14, 22.42], [3.83, 2.43, 22.43], [6.92, 6.24, 22.56], [1.55, 2.19, 22.66], [4.64, 6.56, 22.66], [2.35, 6.88, 22.75], [8.54, 1.95, 22.88], [-1.35, 4.24, 22.89], [2.23, 0.01, 22.97], [1.75, 5.33, 24.32], [5.32, 7.93, 24.38], [5.32, 0.81, 24.4], [4.11, 5.26, 24.5], [4.45, 3.01, 24.56], [-1.75, 7.37, 24.54], [6.68, 3.44, 24.63], [2.09, 3.1, 24.71], [-0.49, 5.47, 24.72], [7.53, 1.24, 24.78], [4.43, 3.58, 42.94], [0.7, 0.64, 42.97], [0.97, 7.9, 43.02], [2.23, 3.57, 42.9], [1.75, 5.79, 42.75], [7.98, 1.43, 42.74], [-0.37, 5.46, 42.61], [4.1, 5.64, 42.67], [6.62, 3.16, 42.78], [-1.19, 7.56, 42.59], [6.96, 0.12, 41.41], [1.75, 2.06, 41.4], [4.11, 2.25, 41.27], [6.69, 6.46, 41.12], [7.71, 4.43, 41.15], [4.68, 0.03, 41.1], [-0.49, 2.37, 40.99], [2.14, 6.59, 40.75], [4.49, 6.74, 40.81], [-0.67, 8.65, 40.75], [7.53, 1.27, 39.39], [-0.48, 5.48, 39.35], [2.09, 3.1, 39.39], [6.67, 3.43, 39.26], [4.45, 3.02, 39.18], [-1.73, 7.37, 39.19], [4.12, 5.24, 39.13], [5.36, 0.85, 39.04], [5.33, 7.97, 39.02], [1.75, 5.31, 38.97], [2.22, 0.02, 37.66], [-1.32, 4.25, 37.57], [8.58, 1.98, 37.58], [2.36, 6.9, 37.44], [1.55, 2.19, 37.34], [4.64, 6.57, 37.35], [6.92, 6.24, 37.25], [3.81, 2.4, 37.11], [4.43, 0.14, 37.12], [0.89, 4.37, 37.03], [-1.75, 7.81, 35.74], [3.96, 5.18, 35.69], [7.04, 3.54, 35.68], [5.18, 7.89, 35.58], [7.93, 1.37, 35.52], [1.76, 5.77, 35.52], [5.72, 0.95, 35.46], [0.99, 1.26, 35.36], [0.47, 7.65, 35.35], [4.85, 3.15, 35.29], [0.73, 4.48, 34.01], [4.84, 6.41, 33.92], [-2.1, 6.58, 33.93], [3.57, 2.05, 33.79], [4.65, 0.01, 33.69], [7.74, 4.38, 33.69], [2.62, 6.72, 33.6], [8.29, 2.19, 33.46], [1.36, 2.36, 33.47], [5.47, 4.28, 33.38], [1.34, 5.62, 32.09], [5.72, 1.11, 32.04], [5.21, 7.51, 32.03], [0.48, 7.81, 31.93], [-1.73, 7.39, 31.87], [4.44, 2.99, 31.87], [1.02, 0.87, 31.81], [-0.85, 5.23, 31.71], [2.24, 3.58, 31.7], [7.94, 0.95, 31.64], [5.31, 4.4, 30.36], [1.78, 8.62, 30.28], [2.39, 6.37, 30.28], [-0.73, 2.53, 30.14], [4.65, 6.57, 30.04], [1.55, 2.19, 30.05], [3.83, 1.87, 29.96], [-2.38, 6.78, 29.82], [7.51, 4.52, 29.82], [3.98, 8.75, 29.73], [4.43, 3.44, 28.46], [0.87, 0.81, 28.39], [0.85, 7.91, 28.39], [2.09, 3.52, 28.29], [1.74, 5.75, 28.23], [7.95, 1.4, 28.23], [-0.48, 5.33, 28.16], [4.07, 5.63, 28.06], [6.65, 3.28, 28.05], [-1.33, 7.51, 28.0], [6.92, 0.09, 26.73], [1.76, 2.03, 26.64], [4.08, 2.19, 26.65], [6.66, 6.42, 26.51], [-1.55, 4.38, 26.4], [4.65, 0.01, 26.41], [-0.46, 2.36, 26.32], [2.11, 6.57, 26.18], [4.44, 6.73, 26.17], [-0.71, 8.67, 26.09]], "largest_force_eV_per_A": 0.034}, "run_times": ["structure search with the learned potential PET-MAD and D3 (200 atoms): 806 s on 16 vCPUs (AMD EPYC).", "r²SCAN+rVV10 potentials and edges of a bulk crystal in our DFT code (40 atoms): 15 s on 16 vCPUs (AMD EPYC).", "HSE06 band edges of a bulk crystal in our DFT code, 2 runs (40 atoms): 206 to 229 s each on 60 vCPUs (AMD EPYC, Intel Xeon).", "r²SCAN+rVV10 potentials and edges of a bulk crystal in our DFT code (40 atoms): 13 s on 16 vCPUs (Intel Xeon).", "r²SCAN+rVV10 relaxation of a slab in our DFT code, 5 runs (100 to 200 atoms): 274 to 2,499 s each on 16 vCPUs (AMD EPYC, Intel Xeon).", "r²SCAN+rVV10 single point of a slab in our DFT code, 3 runs (200 atoms): 542 to 959 s each on 60 vCPUs (AMD EPYC, Intel Xeon).", "r²SCAN+rVV10 single point of a slab in our DFT code, 2 runs (100 atoms): 213 to 365 s each on 16 vCPUs (AMD EPYC).", "r²SCAN+rVV10 relaxation of a slab in our DFT code, 2 runs (100 atoms): 123 to 167 s each on 16 vCPUs (AMD EPYC, Intel Xeon).", "r²SCAN+rVV10 single point of a slab in our DFT code, 2 runs (100 atoms): 83 to 168 s each on 16 vCPUs (AMD EPYC)."]}